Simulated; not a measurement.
{"material": "P4₁2₁2 TeO₂(101) on P-4m2 HgCdTe₂(001) [zincblende (100)]", "family": "junctions of semiconductors and insulators", "design": {"substrate": "HgCdTe2", "film": "TeO2", "fit": 1}, "method": "One abrupt interface between two stoichiometric slabs in vacuum, at 0 K, with the film strained to the substrate. The bulk runs that line the slabs up are on that build too, but HSE06's edges are from an earlier one, and keep the places that they have there against the middle of r²SCAN+rVV10's gap. Indices are on the axes of each space group's standard setting. Each crystal was relaxed beforehand in r²SCAN+rVV10 in VASP. The learned potential PET-MAD ranked its faces and endings, and with D3 chose the arrangement, and but for magnetic metals and some other magnets set the film's thinning and inner displacements and each slab's far face, which DFT at first holds as they are. On earlier builds of our DFT code (PAW, 480 eV, dipole correction), r²SCAN+rVV10 first relaxed up to 6 Å on each side of the interface, and the same atoms of each slab alone, for up to three pairs of endings. The reported pair is the one that then had the highest work of separation less the cost of its two cuts, which is the potential's less what the bare slabs gain in DFT. Our DFT code's own optimiser moved every atom of the film, in the joined cell and alone, and the substrate's outer layers in the joined cell. The bare substrate stayed as it was. Band edges are those of the unstrained bulk crystals in HSE06, plus any spin–orbit shift, lined up by the atoms' potentials in each slab's middle, and followed to the interface along any field there. The spin–orbit shifts of HgCdTe₂ are HSE06's own, on that build. They're how far the whole zone's edges move, against the mean potential, when the coupling is turned on. The spin–orbit shifts of TeO₂ are from r²SCAN in VASP.", "check_against_measurements": {"summary": "The valence offsets were compared with published measurements on 103 pairs, whatever face was measured, and the conduction offsets on 40, many of them derived from measured gaps. They were 0.91 and 0.93 eV off (root mean square). Half of the valence offsets were within 0.38 eV, but 19 missed by over 1 eV, and the worst by 3.9 eV. Sorted afterwards, those with a face that is said to be made neutral by a partly filled plane, or with a warning of a field, did no better than predicting no change, and those with a gap of over 6 eV were about 1.2 eV off. The work and the dipole are unchecked. About a fifth of the library was added after this comparison: most of its magnets, ordered alloys and semimetals, every crystal of over 24 atoms, and those with Pr, Nd or a noble gas.", "properties": {"valence offset": {"bar": "missed, with a mean error in a change of 0.92 eV, against a bar of 0.35 and 1.76 for predicting no change", "least_change_taken_as_resolved": "0.95 eV"}, "conduction offset": {"bar": "missed, with a mean error in a change of 0.70 eV, against a bar of 0.35 and 1.42 for predicting no change", "least_change_taken_as_resolved": "0.95 eV"}}}, "warnings": ["Under this face, HgCdTe₂'s ordered cell has planes with unlike shares of Hg and Cd, where a random alloy's are alike. So its bare levels and the values belong to this ordering and ending, and needn't be the alloy's.", "HgCdTe₂ is a small ordered cell, which stands for a crystal whose mixed atoms are usually disordered. Its gap and band edges may differ from a random one's by a few tenths of an eV.", "Nothing tests how far the two crystals would react in time, or whether this interface could be grown. Other faces, endings or oxygen contents can give very different values."], "caution": "Some of these results are doubtful; see the notes after them.", "substrate": {"formula": "HgCdTe2", "space_group": "P-4m2", "lattice_lengths_A": [4.609, 4.609, 6.555], "face": "(001)", "cells_in_the_ending": 2, "outer_planes_before_relaxing": "Hg, Te₂ at 1.6 Å", "on_the_relaxed_bare_face": "each element's outermost atom lies at a depth of 0.0 Å for Hg, 0.1 Å for Te and 1.8 Å for Cd", "hse06_gap_eV": 0.38, "r2scan_rvv10_gap_without_spin_orbit_coupling_eV": 0.29, "spin_orbit_coupling_included": true, "bare_ionisation_energy_eV": 5.02, "bare_electron_affinity_eV": 4.64}, "film": {"formula": "TeO2", "space_group": "P4_12_12", "lattice_lengths_A": [4.776, 4.776, 7.6], "face": "(101)", "cells_in_the_ending": 1, "outer_planes_before_relaxing": "TeO₂, TeO at 0.9 Å, O at 1.2 Å, TeO at 1.7 Å", "on_the_relaxed_bare_face": "each element's outermost atom lies at a depth of 0.0 Å for O and 0.1 Å for Te", "note": "The lattice lengths are the unstrained crystal's, and the bare levels the strained film's.", "hse06_gap_eV": 4.12, "r2scan_rvv10_gap_without_spin_orbit_coupling_eV": 3.46, "spin_orbit_coupling_included": true, "bare_ionisation_energy_eV": 7.06, "bare_electron_affinity_eV": 2.93}, "fit": "2 cells of TeO₂(101) on 4 of HgCdTe₂(001), with [010] along [010], in 85.0 Å² and 184 atoms; the film is strained by +2.7% and −3.5% in the plane, and started at +1.3% along its normal", "values": {"valence_offset_eV": -2.04, "conduction_offset_eV": 1.7, "work_of_separation_J_per_m2": 0.36, "shortest_distance_across_A": 2.48, "interface_dipole_eV": -0.01, "alignment": "straddling (type I), with the lower conduction edge in HgCdTe₂ and the higher valence edge in HgCdTe₂"}, "standard_errors": {}, "definitions": {"valence_offset_eV": "The film's valence edge less the substrate's.", "conduction_offset_eV": "The film's conduction edge less the substrate's.", "work_of_separation_J_per_m2": "The energy to part the interface into two relaxed slabs, with the film still strained.", "shortest_distance_across_A": "The shortest distance between an atom of the substrate and one of the film.", "interface_dipole_eV": "How far joining raises the film's levels against the substrate's, from where a common vacuum level puts them."}, "search": ["the learned potential PET-MAD, with D3's dispersion, relaxed 32 placings, and has a work of separation of 0.37 J/m² for this one", "HgCdTe₂(001) is made neutral by a partly filled outer plane, and ends, before relaxing and in 2 cells of its face, in Hg, Te₂ at 1.6 Å", "TeO₂ ends, before relaxing and in one cell of its face, in TeO₂, TeO at 0.9 Å, O at 1.2 Å, TeO at 1.7 Å", "HgCdTe₂'s indices are on its ordered cell's axes, and its (001) is the (100) face of its parent zincblende", "TeO₂ is chiral, and the search may have laid it in either hand"], "other_endings": [], "bonding": "shortest distance across 2.48 Å (O–Hg, the film's atom first); contacts within 1.17 times their covalent radii and 0.7 Å of both atoms' shortest: none", "structure": {"cell_A": [[0.0, 9.218, 0.0], [-9.218, 0.0, 0.0], [0.0, 0.0, 60.48]], "symbols": "Hg Te Te Cd Cd Te Te Hg Hg Te Te Cd Cd Te Te Hg Hg Te Te Cd Cd Te Te Hg Hg Te Te Cd Cd Te Te Hg Hg Te Te Cd Cd Te Te Hg Hg Te Te Cd Cd Te Te Hg Hg Te Te Cd Cd Te Te Hg Hg Te Te Cd Cd Te Te Hg Te O O O Te O O Te O O O Te Te O O O Te O O Te O O O Te Te O O O Te O O Te O O O Te Te O O O Te O O Te O O O Te Te O O O Te O O Te O O O Te Te O O O Te O O Te O O O Te Te O O O Te O O Te O O O Te Te O O O Te O O Te O O O Te Te O O O Te O O Te O O O Te Te O O O Te O O Te O O O Te", "substrate_atoms": 64, "positions_from_the_learned_potential_A": [[-9.22, 0.0, 7.75], [-9.22, 6.58, 7.86], [-0.0, 2.63, 7.87], [-6.91, 2.3, 9.56], [-6.92, 6.9, 9.56], [-6.9, 4.6, 11.2], [-2.32, 4.6, 11.2], [0.0, 0.0, 12.84], [0.0, 4.61, 12.84], [-0.0, 6.91, 14.49], [0.0, 2.3, 14.49], [-6.91, 2.3, 16.12], [-6.91, 6.91, 16.12], [-6.91, 4.61, 17.75], [-2.3, 4.61, 17.75], [0.0, 0.0, 19.4], [0.0, 4.61, 19.4], [-0.0, 6.91, 21.04], [0.0, 2.3, 21.04], [-6.91, 2.3, 22.68], [-6.91, 6.91, 22.68], [-6.91, 4.61, 24.31], [-2.3, 4.61, 24.31], [0.0, 0.0, 25.95], [0.0, 4.61, 25.95], [-0.01, 6.9, 27.58], [-9.17, 2.32, 27.59], [-6.9, 2.43, 29.28], [-6.97, 7.0, 29.27], [-6.61, 4.73, 30.93], [-2.6, 4.54, 30.91], [-9.21, 4.83, 31.51], [-4.61, 4.61, 7.75], [-4.61, 1.98, 7.86], [-4.61, 7.24, 7.87], [-2.3, 6.91, 9.56], [-2.31, 2.3, 9.56], [-2.29, 9.21, 11.2], [-6.93, 9.21, 11.2], [-4.61, 4.61, 12.84], [-4.61, 0.0, 12.84], [-4.61, 2.3, 14.49], [-4.61, 6.91, 14.49], [-2.3, 6.91, 16.12], [-2.3, 2.3, 16.12], [-2.3, 0.0, 17.75], [-6.91, 0.0, 17.75], [-4.61, 4.61, 19.4], [-4.61, 0.0, 19.4], [-4.61, 2.3, 21.04], [-4.61, 6.91, 21.04], [-2.3, 6.91, 22.68], [-2.3, 2.3, 22.68], [-2.3, 0.0, 24.31], [-6.91, 0.0, 24.31], [-4.61, 4.61, 25.95], [-4.61, 0.0, 25.95], [-4.6, 2.3, 27.62], [-4.67, 6.92, 27.6], [-2.33, 6.81, 29.16], [-2.24, 2.28, 29.2], [-1.95, 9.1, 30.84], [-7.24, 0.11, 30.91], [-4.6, 9.17, 30.96], [-4.41, 0.07, 52.61], [-6.51, 3.92, 52.51], [-2.7, 0.97, 52.73], [-9.2, 0.5, 52.21], [-1.09, 2.0, 51.88], [-5.22, 1.42, 51.55], [-3.71, 3.68, 51.08], [-7.58, 4.39, 51.05], [-8.67, 2.85, 50.82], [-6.27, 3.16, 49.8], [-1.77, 1.61, 50.14], [-4.56, 2.42, 49.85], [-1.36, 0.13, 48.64], [-4.06, 3.96, 48.46], [-8.8, 0.69, 48.49], [-6.14, 1.05, 47.99], [-7.58, 2.25, 47.62], [-2.31, 1.34, 47.52], [-0.88, 3.59, 46.91], [-4.78, 4.55, 46.81], [-6.24, 3.38, 46.48], [-3.63, 3.06, 45.9], [-8.23, 1.69, 45.94], [-1.85, 2.41, 45.8], [-7.96, 0.13, 44.54], [-1.5, 3.93, 44.36], [-6.16, 0.66, 44.37], [-3.57, 1.03, 43.87], [-4.97, 2.25, 43.52], [-8.91, 1.34, 43.42], [-7.48, 3.59, 42.82], [-2.17, 4.55, 42.72], [-3.63, 3.38, 42.38], [-1.02, 3.06, 41.8], [-5.62, 1.69, 41.85], [-8.46, 2.41, 41.71], [-5.35, 0.13, 40.44], [-8.11, 3.93, 40.26], [-3.55, 0.66, 40.28], [-0.96, 1.03, 39.78], [-2.36, 2.25, 39.43], [-6.3, 1.34, 39.33], [-4.87, 3.59, 38.72], [-8.77, 4.53, 38.59], [-0.99, 3.33, 38.25], [-7.58, 3.01, 37.69], [-3.07, 1.68, 37.76], [-5.79, 2.41, 37.58], [-2.58, 0.12, 36.42], [-5.38, 3.86, 36.11], [-0.86, 0.83, 36.43], [-7.69, 0.64, 35.47], [-8.85, 2.15, 35.19], [-3.43, 1.32, 35.16], [-2.04, 3.72, 34.66], [-6.05, 4.29, 34.37], [-7.28, 2.89, 34.03], [-4.6, 3.07, 33.54], [-0.63, 1.65, 33.7], [-2.81, 2.35, 33.61], [-4.41, 4.68, 52.61], [-6.51, 8.53, 52.51], [-2.7, 5.58, 52.73], [-9.2, 5.11, 52.21], [-1.09, 6.6, 51.88], [-5.22, 6.03, 51.55], [-3.71, 8.29, 51.08], [-7.58, 9.0, 51.05], [-8.67, 7.46, 50.82], [-6.27, 7.77, 49.8], [-1.77, 6.22, 50.14], [-4.56, 7.03, 49.85], [-1.36, 4.74, 48.64], [-4.06, 8.57, 48.46], [-8.8, 5.3, 48.49], [-6.14, 5.66, 47.99], [-7.58, 6.86, 47.62], [-2.31, 5.95, 47.52], [-0.88, 8.2, 46.91], [-4.78, 9.16, 46.81], [-6.24, 7.99, 46.48], [-3.63, 7.67, 45.9], [-8.23, 6.3, 45.94], [-1.85, 7.02, 45.8], [-7.96, 4.74, 44.54], [-1.5, 8.54, 44.36], [-6.16, 5.27, 44.37], [-3.57, 5.64, 43.87], [-4.97, 6.86, 43.52], [-8.91, 5.95, 43.42], [-7.48, 8.2, 42.82], [-2.17, 9.16, 42.72], [-3.63, 7.99, 42.38], [-1.02, 7.67, 41.8], [-5.62, 6.3, 41.85], [-8.46, 7.02, 41.71], [-5.35, 4.74, 40.44], [-8.11, 8.54, 40.26], [-3.55, 5.27, 40.28], [-0.96, 5.64, 39.78], [-2.36, 6.86, 39.43], [-6.3, 5.95, 39.33], [-4.87, 8.2, 38.72], [-8.76, 9.14, 38.59], [-0.99, 7.94, 38.25], [-7.59, 7.62, 37.69], [-3.07, 6.3, 37.75], [-5.8, 7.02, 37.58], [-2.63, 4.76, 36.38], [-5.39, 8.53, 36.11], [-0.89, 5.43, 36.35], [-7.6, 5.24, 35.49], [-8.78, 6.7, 35.13], [-3.52, 5.98, 35.14], [-1.92, 8.25, 34.75], [-6.13, 9.02, 34.43], [-7.17, 7.5, 34.05], [-4.48, 7.94, 33.46], [-0.46, 6.15, 33.59], [-2.82, 7.03, 33.62]], "relaxed_positions_A": [[-9.22, 0.0, 7.75], [-9.22, 6.58, 7.86], [-0.0, 2.63, 7.87], [-6.91, 2.3, 9.56], [-6.92, 6.9, 9.56], [-6.9, 4.6, 11.2], [-2.32, 4.6, 11.2], [0.0, 0.0, 12.84], [0.0, 4.61, 12.84], [0.0, 6.91, 14.49], [0.0, 2.3, 14.49], [-6.91, 2.3, 16.12], [-6.91, 6.91, 16.12], [-6.91, 4.61, 17.75], [-2.3, 4.61, 17.75], [0.0, 0.0, 19.4], [0.0, 4.61, 19.4], [0.0, 6.91, 21.04], [0.0, 2.3, 21.04], [-6.91, 2.3, 22.68], [-6.91, 6.91, 22.68], [-6.91, 4.61, 24.31], [-2.3, 4.61, 24.31], [0.0, 0.0, 25.95], [0.0, 4.61, 25.95], [0.01, 6.9, 27.57], [-9.16, 2.32, 27.57], [-6.92, 2.42, 29.3], [-6.97, 7.0, 29.28], [-6.59, 4.72, 30.93], [-2.57, 4.54, 30.87], [-9.19, 4.81, 31.55], [-4.61, 4.61, 7.75], [-4.61, 1.98, 7.86], [-4.61, 7.24, 7.87], [-2.3, 6.91, 9.56], [-2.31, 2.3, 9.56], [-2.29, 9.21, 11.2], [-6.93, 9.21, 11.2], [-4.61, 4.61, 12.84], [-4.61, 0.0, 12.84], [-4.61, 2.3, 14.49], [-4.61, 6.91, 14.49], [-2.3, 6.91, 16.12], [-2.3, 2.3, 16.12], [-2.3, 0.0, 17.75], [-6.91, 0.0, 17.75], [-4.61, 4.61, 19.4], [-4.61, 0.0, 19.4], [-4.61, 2.3, 21.04], [-4.61, 6.91, 21.04], [-2.3, 6.91, 22.68], [-2.3, 2.3, 22.68], [-2.3, 0.0, 24.31], [-6.91, 0.0, 24.31], [-4.61, 4.61, 25.95], [-4.61, 0.0, 25.95], [-4.62, 2.29, 27.61], [-4.66, 6.93, 27.6], [-2.32, 6.85, 29.15], [-2.25, 2.28, 29.17], [-1.95, 9.13, 30.83], [-7.28, 0.1, 30.93], [-4.62, 9.19, 30.97], [-4.46, 0.1, 52.64], [-6.58, 3.97, 52.56], [-2.74, 0.96, 52.77], [-9.28, 0.5, 52.22], [-1.15, 2.01, 51.94], [-5.24, 1.48, 51.62], [-3.79, 3.72, 51.11], [-7.65, 4.41, 51.1], [-8.73, 2.86, 50.89], [-6.34, 3.16, 49.84], [-1.85, 1.67, 50.21], [-4.63, 2.45, 49.89], [-1.49, 0.18, 48.71], [-4.14, 3.96, 48.49], [-8.91, 0.73, 48.59], [-6.26, 1.02, 48.05], [-7.68, 2.23, 47.72], [-2.41, 1.4, 47.61], [-1.01, 3.69, 46.98], [-4.89, 4.55, 46.85], [-6.28, 3.32, 46.54], [-3.69, 3.05, 45.91], [-8.33, 1.65, 46.04], [-1.9, 2.47, 45.85], [-8.0, 0.17, 44.59], [-1.53, 3.94, 44.4], [-6.2, 0.75, 44.49], [-3.6, 1.0, 43.92], [-4.99, 2.23, 43.57], [-8.91, 1.37, 43.45], [-7.49, 3.68, 42.84], [-2.2, 4.54, 42.73], [-3.59, 3.31, 42.38], [-0.98, 3.06, 41.81], [-5.66, 1.64, 41.91], [-8.41, 2.47, 41.71], [-5.29, 0.16, 40.47], [-8.07, 3.96, 40.25], [-3.5, 0.75, 40.39], [-0.9, 1.02, 39.77], [-2.29, 2.24, 39.46], [-6.19, 1.37, 39.35], [-4.77, 3.67, 38.71], [-8.72, 4.53, 38.57], [-0.93, 3.33, 38.24], [-7.49, 3.03, 37.7], [-3.02, 1.64, 37.81], [-5.7, 2.45, 37.61], [-2.53, 0.13, 36.43], [-5.32, 3.89, 36.11], [-0.81, 0.84, 36.44], [-7.64, 0.68, 35.48], [-8.81, 2.19, 35.21], [-3.37, 1.36, 35.2], [-2.08, 3.81, 34.62], [-6.01, 4.32, 34.39], [-7.25, 2.93, 34.06], [-4.61, 3.03, 33.56], [-0.58, 1.71, 33.72], [-2.8, 2.38, 33.63], [-4.46, 4.71, 52.64], [-6.58, 8.58, 52.56], [-2.74, 5.57, 52.77], [-9.28, 5.11, 52.22], [-1.15, 6.62, 51.94], [-5.23, 6.09, 51.62], [-3.79, 8.33, 51.11], [-7.65, 9.02, 51.1], [-8.73, 7.47, 50.89], [-6.34, 7.76, 49.84], [-1.85, 6.28, 50.21], [-4.63, 7.06, 49.89], [-1.49, 4.79, 48.71], [-4.14, 8.57, 48.49], [-8.91, 5.34, 48.59], [-6.26, 5.63, 48.06], [-7.68, 6.84, 47.72], [-2.41, 6.0, 47.61], [-1.02, 8.3, 46.98], [-4.89, 9.15, 46.85], [-6.28, 7.93, 46.54], [-3.69, 7.66, 45.91], [-8.33, 6.26, 46.04], [-1.9, 7.08, 45.85], [-8.0, 4.78, 44.59], [-1.53, 8.55, 44.4], [-6.2, 5.37, 44.49], [-3.6, 5.61, 43.92], [-4.99, 6.84, 43.56], [-8.92, 5.97, 43.46], [-7.49, 8.27, 42.85], [-2.19, 9.14, 42.73], [-3.58, 7.91, 42.38], [-0.99, 7.67, 41.81], [-5.65, 6.25, 41.9], [-8.41, 7.08, 41.71], [-5.29, 4.77, 40.45], [-8.07, 8.55, 40.26], [-3.5, 5.36, 40.37], [-0.9, 5.63, 39.76], [-2.29, 6.85, 39.45], [-6.19, 5.97, 39.31], [-4.79, 8.29, 38.72], [-8.71, 9.14, 38.58], [-0.92, 7.94, 38.25], [-7.5, 7.65, 37.69], [-3.02, 6.28, 37.8], [-5.7, 7.09, 37.59], [-2.59, 4.78, 36.39], [-5.33, 8.61, 36.12], [-0.86, 5.44, 36.34], [-7.55, 5.27, 35.52], [-8.71, 6.72, 35.14], [-3.5, 6.03, 35.2], [-1.91, 8.29, 34.73], [-6.09, 9.07, 34.45], [-7.1, 7.53, 34.1], [-4.44, 7.95, 33.47], [-0.34, 6.18, 33.59], [-2.81, 7.04, 33.66]], "largest_force_eV_per_A": 0.025}, "notes_on_the_results": {"warnings": ["HgCdTe₂'s bare levels, and so the dipole, are those of its partly filled plane, and may be far from a real surface's. So may the line-up, where the crystals hardly bond.", "The joined cell has rearranged, moving an atom of Hg in HgCdTe₂ by 1.5 Å, and another search could end elsewhere.", "Alone, the slab of HgCdTe₂ has rearranged, moving an atom of Hg by 1.5 Å, much as in the joined cell. Its bare levels are that slab's, and the work is measured against it.", "In the joined cell, through much of the slab of TeO₂, some distances between neighbours have changed by about 0.3 Å beyond any strain, so it may no longer have the structure that is named.", "The film is thin, and has vacuum above it, so one under an electrode could keep more polarisation. Where the cell is wide enough, it may have lost its field by splitting into columns that are polarised in opposite directions, in a pattern that depends on the cell and can differ between the joined cell and the film alone. The comparison with measurements had nearly rigid films, and doesn't test a freed one.", "The comparison with measurements had no search of the whole zone, and took every spin–orbit shift from r²SCAN, so it doesn't test how the edges of HgCdTe₂ are found here."]}, "run_times": ["structure search with the learned potential PET-MAD and D3 (184 atoms): 445 s on 16 vCPUs (AMD EPYC).", "r²SCAN+rVV10 potentials and edges of a bulk crystal in our DFT code, 2 runs (4 to 12 atoms): 4 to 5 s each on 16 vCPUs (AMD EPYC).", "HSE06 band edges of a bulk crystal in our DFT code, 2 runs (4 to 12 atoms): 8 to 10 s each on 16 vCPUs (AMD EPYC).", "r²SCAN+rVV10 relaxation of a slab in our DFT code, 3 runs (64 to 184 atoms): 97 to 589 s each on 16 vCPUs (AMD EPYC, Intel Xeon).", "r²SCAN+rVV10 single point of a slab in our DFT code, 3 runs (64 to 184 atoms): 33 to 261 s each on 16 vCPUs (AMD EPYC, Intel Xeon).", "r²SCAN+rVV10 single point of a slab in our DFT code, 2 runs (184 atoms): 176 to 252 s each on 16 vCPUs (Intel Xeon).", "r²SCAN+rVV10 single point of a slab in our DFT code, 3 runs (64 to 120 atoms): 47 to 277 s each on 8 vCPUs (AMD EPYC, Intel Xeon).", "potentials and band edges of a bulk crystal in our DFT code, in r²SCAN+rVV10, 2 runs (4 to 12 atoms): 4 to 10 s each on 16 vCPUs (AMD EPYC, Intel Xeon).", "r²SCAN+rVV10 relaxation of a slab in our DFT code, by its own optimiser, 2 runs (120 to 184 atoms): 275 to 287 s each on 32 vCPUs (Intel Xeon).", "HSE06 band edges of HgCdTe₂, at listed points and over the zone, in our DFT code (4 atoms): 13 s on 16 vCPUs (AMD EPYC).", "HSE06 band edges of HgCdTe₂ over the zone, without and with spin–orbit coupling, each started from r²SCAN, in our DFT code (4 atoms): 36 s on 16 vCPUs (Intel Xeon).", "HSE06 band edges of TeO₂, at listed points and over the zone, in our DFT code (12 atoms): 17 s on 16 vCPUs (AMD EPYC)."]}